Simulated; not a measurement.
{"material": "Pbcn CaNb₂O₆(110) on P2₁/c La₂Si₂O₇(011)", "family": "junctions of semiconductors and insulators", "design": {"substrate": "La2Si2O7", "film": "CaNb2O6", "fit": 1}, "method": "One abrupt interface between two stoichiometric slabs in vacuum, at 0 K, with the film strained to the substrate. Indices are on the axes of each space group's standard setting. Each crystal was relaxed beforehand in r²SCAN+rVV10 in VASP. The learned potential PET-MAD ranked its faces and endings, and with D3 chose the arrangement, and but for magnetic metals and some other magnets set the film's thinning and inner displacements and each slab's far face, which DFT holds as they are. r²SCAN+rVV10 in our DFT code (PAW, 480 eV, dipole correction) relaxed up to 6 Å on each side of the interface, and the same atoms of each slab alone, for up to three pairs of endings. The values are those of the pair with the highest work of separation less the cost of its two cuts, which is the potential's less what the bare slabs gain in DFT. Band edges are those of the unstrained bulk crystals in HSE06, plus any spin–orbit shift from r²SCAN in VASP, lined up by the atoms' potentials in each slab's middle, and followed to the interface along any field there.", "check_against_measurements": {"summary": "The valence offsets were compared with published measurements on 103 pairs, whatever face was measured, and the conduction offsets on 40, many of them derived from measured gaps. They were 0.91 and 0.93 eV off (root mean square). Half of the valence offsets were within 0.38 eV, but 19 missed by over 1 eV, and the worst by 3.9 eV. Sorted afterwards, those with a face that is said to be made neutral by a partly filled plane, or with a warning of a field, did no better than predicting no change, and those with a gap of over 6 eV were about 1.2 eV off. The work and the dipole are unchecked. About a fifth of the library was added after this comparison: most of its magnets, ordered alloys and semimetals, every crystal of over 24 atoms, and those with Pr, Nd or a noble gas.", "properties": {"valence offset": {"bar": "missed, with a mean error in a change of 0.92 eV, against a bar of 0.35 and 1.76 for predicting no change", "least_change_taken_as_resolved": "0.95 eV"}, "conduction offset": {"bar": "missed, with a mean error in a change of 0.70 eV, against a bar of 0.35 and 1.42 for predicting no change", "least_change_taken_as_resolved": "0.95 eV"}}}, "warnings": ["Only those faces of La₂Si₂O₇ that have small cells were tried, so it may have one of lower energy.", "Only those faces of CaNb₂O₆ that have small cells were tried, so it may have one of lower energy.", "Nothing tests how far the two crystals would react in time, or whether this interface could be grown. Other faces, endings or oxygen contents can give very different values."], "caution": "Some of these results are doubtful; see the notes after them.", "substrate": {"formula": "La2Si2O7", "space_group": "P2_1/c", "lattice_lengths_A": [5.424, 8.746, 14.177], "face": "(011)", "cells_in_the_ending": 1, "outer_planes_before_relaxing": "La, La at 0.4 Å, O₂ at 0.9 Å, O₃ at 1.4 Å (the cut goes through a plane of La₂O, and leaves it partly filled, with La)", "on_the_relaxed_bare_face": "each element's outermost atom lies at a depth of 0.0 Å for La, 0.2 Å for O and 1.2 Å for Si", "hse06_gap_eV": 6.95, "r2scan_rvv10_gap_without_spin_orbit_coupling_eV": 5.57, "spin_orbit_coupling_included": true, "bare_ionisation_energy_eV": 5.21, "bare_electron_affinity_eV": -1.74}, "film": {"formula": "CaNb2O6", "space_group": "Pbcn", "lattice_lengths_A": [14.981, 5.737, 5.206], "face": "(110)", "cells_in_the_ending": 1, "outer_planes_before_relaxing": "O₂, Nb₂O₂ at 0.7 Å, Ca₂O₂ at 1.1 Å, O₂ at 1.8 Å (the cut goes through a plane of O₄, and leaves it partly filled, with O₂)", "on_the_relaxed_bare_face": "each element's outermost atom lies at a depth of 0.0 Å for O, 1.1 Å for Nb and 1.3 Å for Ca", "note": "The lattice lengths are the unstrained crystal's, and the bare levels the strained film's.", "hse06_gap_eV": 5.28, "r2scan_rvv10_gap_without_spin_orbit_coupling_eV": 4.18, "spin_orbit_coupling_included": true, "bare_ionisation_energy_eV": 8.58, "bare_electron_affinity_eV": 3.3}, "fit": "1 cell of CaNb₂O₆(110) on 1 of La₂Si₂O₇(011), with [001] along [100], in 85.6 Å² and 276 atoms; the film is strained by +4.2% and −1.6% in the plane and −0.7% along its normal", "values": {"valence_offset_eV": -1.32, "conduction_offset_eV": -2.99, "work_of_separation_J_per_m2": 1.23, "shortest_distance_across_A": 1.95, "interface_dipole_eV": 2.05, "alignment": "staggered (type II), with the lower conduction edge in CaNb₂O₆ and the higher valence edge in La₂Si₂O₇"}, "standard_errors": {}, "definitions": {"valence_offset_eV": "The film's valence edge less the substrate's.", "conduction_offset_eV": "The film's conduction edge less the substrate's.", "work_of_separation_J_per_m2": "The energy to part the interface into two relaxed slabs, with the film still strained.", "shortest_distance_across_A": "The shortest distance between an atom of the substrate and one of the film.", "interface_dipole_eV": "How far joining raises the film's levels against the substrate's, from where a common vacuum level puts them."}, "search": ["the learned potential PET-MAD, with D3's dispersion, relaxed 32 placings, and has a work of separation of 1.35 J/m² for this one", "La₂Si₂O₇ ends, before relaxing and in one cell of its face, in La, La at 0.4 Å, O₂ at 0.9 Å, O₃ at 1.4 Å (the cut goes through a plane of La₂O, and leaves it partly filled, with La)", "CaNb₂O₆ ends, before relaxing and in one cell of its face, in O₂, Nb₂O₂ at 0.7 Å, Ca₂O₂ at 1.1 Å, O₂ at 1.8 Å (the cut goes through a plane of O₄, and leaves it partly filled, with O₂)"], "other_endings": [], "bonding": "shortest distance across 1.95 Å (Nb–O, the film's atom first); contacts within 1.17 times their covalent radii and 0.7 Å of both atoms' shortest: Nb–O 2.3 per nm² at 1.95–2.08 Å, O–La 7.0 per nm² at 2.45–3.07 Å", "structure": {"cell_A": [[5.424, 0.0, 0.0], [-0.094, 15.782, 0.0], [0.0, 0.0, 57.6]], "symbols": "La La O O O O O La O Si O O Si O Si Si O O O La O O O O La O O O Si Si O Si O O Si O La O O O O O La La La La O O O O O La O Si O O Si O Si Si O O O La O O O O La O O O Si Si O Si O O Si O La O O O O O La La La La O O O O O La O Si O O Si O Si Si O O O La O O O O La O O O Si Si O Si O O Si O La O O O O O La La O O O O Nb Nb O O Ca Ca O O O O O O Nb Nb Nb Nb O O O O O O Ca Ca O O Nb Nb O O O O O O O O Nb Nb O O Ca Ca O O O O O O Nb Nb Nb Nb O O O O O O Ca Ca O O Nb Nb O O O O O O O O Nb Nb O O Ca Ca O O O O O O Nb Nb Nb Nb O O O O O O Ca Ca O O Nb Nb O O O O O O O O Nb Nb O O Ca Ca O O O O O O Nb Nb Nb Nb O O O O O O Ca Ca O O Nb Nb O O O O", "substrate_atoms": 132, "positions_from_the_learned_potential_A": [[4.16, 8.81, 7.02], [4.36, 2.79, 7.23], [2.6, 10.46, 7.24], [-0.06, 10.71, 7.6], [1.25, 2.45, 7.46], [4.0, 0.8, 7.84], [0.51, 7.66, 7.68], [3.93, 12.67, 8.23], [2.92, 4.25, 8.43], [1.4, 10.67, 8.33], [3.04, 7.55, 8.55], [0.16, 4.46, 8.5], [1.49, 3.54, 8.63], [5.3, 14.54, 8.91], [1.48, 7.85, 8.97], [4.06, 15.57, 9.09], [1.75, 12.05, 9.07], [2.79, 14.56, 9.22], [1.4, 9.43, 9.4], [4.2, 5.78, 9.87], [1.45, 2.93, 10.17], [1.0, 6.94, 10.21], [4.53, 12.32, 10.32], [4.27, 0.71, 10.44], [1.28, 13.65, 10.81], [3.96, 10.02, 11.39], [2.75, 4.85, 11.56], [3.74, 7.36, 11.65], [1.52, 3.78, 11.56], [4.14, 11.61, 11.71], [0.16, 4.64, 11.84], [4.21, 0.27, 11.99], [-0.08, 15.01, 12.34], [2.79, 12.22, 12.37], [3.97, 8.76, 12.38], [2.75, 15.26, 12.41], [1.4, 6.82, 12.54], [-0.04, 11.92, 12.7], [1.87, 2.88, 12.85], [4.5, 1.54, 12.94], [5.34, 8.67, 13.28], [2.75, 8.84, 13.49], [4.08, 3.81, 13.68], [1.36, 0.88, 13.84], [4.07, 13.66, 14.11], [1.35, 10.73, 14.27], [2.68, 5.7, 14.46], [0.09, 5.87, 14.67], [0.93, 13.0, 15.0], [3.55, 11.66, 15.1], [0.04, 2.62, 15.25], [4.02, 7.72, 15.41], [2.58, 15.06, 15.53], [1.45, 5.78, 15.56], [2.63, 2.32, 15.58], [-0.01, 15.32, 15.61], [1.21, 14.27, 15.96], [5.3, 9.88, 16.07], [1.28, 2.92, 16.26], [3.94, 10.74, 16.36], [1.74, 7.15, 16.36], [2.71, 9.69, 16.47], [1.45, 4.51, 16.57], [4.11, 0.99, 17.05], [1.22, 13.83, 17.52], [0.89, 2.11, 17.59], [4.54, 7.59, 17.64], [4.11, 11.64, 17.71], [1.32, 8.71, 18.18], [3.98, 5.18, 18.66], [2.71, 0.0, 18.76], [3.69, 2.54, 18.86], [1.39, 14.73, 18.87], [4.15, 6.77, 18.97], [0.03, 15.59, 19.16], [4.12, 11.21, 19.27], [5.34, 10.16, 19.62], [2.79, 7.38, 19.65], [3.97, 3.91, 19.66], [2.75, 10.42, 19.7], [1.4, 1.97, 19.82], [5.38, 7.08, 19.98], [1.78, 13.81, 20.13], [4.4, 12.47, 20.22], [5.34, 3.82, 20.56], [2.75, 3.99, 20.77], [3.98, 14.75, 20.96], [1.26, 11.81, 21.12], [4.07, 8.82, 21.39], [1.35, 5.88, 21.55], [2.68, 0.85, 21.74], [0.09, 1.02, 21.95], [0.93, 8.15, 22.28], [3.55, 6.81, 22.38], [-0.05, 13.55, 22.53], [4.02, 2.88, 22.69], [2.58, 10.21, 22.81], [1.45, 0.95, 22.83], [2.56, 13.29, 22.81], [-0.0, 10.47, 22.84], [1.22, 9.42, 23.23], [5.27, 5.11, 23.43], [1.21, 13.87, 23.51], [3.88, 5.95, 23.71], [1.72, 2.35, 23.55], [2.7, 4.83, 23.69], [1.36, 15.47, 23.83], [4.1, 11.84, 24.43], [1.14, 8.93, 24.76], [0.86, 13.09, 24.85], [4.55, 2.47, 24.88], [3.86, 6.82, 25.1], [1.19, 3.84, 25.39], [3.71, 0.31, 26.31], [2.59, 10.82, 25.92], [3.7, 13.44, 26.32], [1.29, 9.84, 26.1], [4.11, 1.93, 26.33], [0.06, 10.91, 26.22], [3.81, 6.08, 26.59], [5.21, 5.3, 26.64], [2.71, 2.55, 26.82], [4.22, 14.77, 27.05], [2.4, 5.35, 26.68], [1.48, 12.67, 27.0], [5.36, 2.13, 27.34], [1.37, 8.9, 27.38], [3.76, 6.96, 28.02], [0.38, 14.84, 27.29], [3.45, 14.86, 28.53], [1.09, 6.84, 28.01], [1.68, 0.93, 28.16], [1.86, 2.01, 50.58], [5.0, 9.91, 50.57], [2.56, 15.18, 49.7], [4.23, 7.29, 49.7], [1.32, 0.69, 49.51], [0.13, 8.59, 49.52], [1.64, 12.39, 49.61], [5.19, 4.5, 49.61], [3.38, 10.94, 49.28], [3.46, 3.05, 49.27], [4.86, 1.22, 49.05], [2.01, 9.1, 49.07], [1.32, 6.76, 48.5], [0.04, 14.65, 48.51], [4.62, 9.12, 47.96], [2.25, 1.23, 47.96], [1.07, 13.01, 48.08], [0.32, 5.11, 48.06], [3.03, 7.67, 47.98], [3.76, 15.56, 47.97], [4.88, 11.96, 47.82], [1.94, 4.06, 47.82], [2.78, 13.99, 47.34], [4.02, 6.1, 47.35], [4.63, 3.67, 47.07], [2.19, 11.56, 47.08], [0.73, 9.86, 46.36], [0.7, 1.97, 46.36], [2.57, 8.36, 46.37], [4.31, 0.47, 46.37], [3.11, 4.43, 46.08], [3.71, 12.31, 46.08], [1.34, 5.51, 45.86], [0.05, 13.41, 45.86], [2.6, 2.91, 45.3], [4.24, 10.8, 45.31], [1.59, 0.08, 45.22], [5.3, 7.97, 45.21], [2.74, 13.2, 44.67], [4.08, 5.31, 44.67], [0.96, 14.35, 44.46], [0.43, 6.46, 44.46], [1.52, 10.36, 44.28], [5.32, 2.47, 44.28], [3.41, 8.91, 44.08], [3.46, 1.02, 44.08], [4.84, 15.03, 43.51], [1.97, 7.13, 43.51], [1.37, 4.72, 43.12], [0.03, 12.61, 43.12], [4.68, 6.86, 42.78], [2.12, 14.76, 42.78], [0.97, 10.98, 42.7], [0.45, 3.08, 42.7], [3.14, 5.71, 42.52], [3.67, 13.61, 42.52], [4.86, 9.83, 42.44], [1.99, 1.94, 42.44], [2.74, 11.97, 42.1], [4.09, 4.09, 42.1], [4.7, 1.67, 41.71], [2.14, 9.56, 41.71], [0.7, 7.78, 41.13], [0.66, 15.68, 41.14], [2.59, 6.33, 40.94], [4.21, 14.22, 40.93], [3.16, 2.35, 40.76], [3.68, 10.24, 40.76], [1.38, 3.5, 40.55], [0.03, 11.39, 40.55], [2.61, 0.85, 39.97], [4.25, 8.75, 39.97], [1.52, 13.83, 39.93], [5.3, 5.93, 39.93], [2.75, 11.19, 39.36], [4.09, 3.29, 39.35], [0.97, 12.33, 39.15], [0.44, 4.44, 39.14], [1.54, 8.35, 38.96], [5.34, 0.46, 38.96], [3.42, 6.89, 38.76], [3.37, 14.78, 38.76], [4.85, 13.01, 38.19], [1.98, 5.12, 38.19], [1.39, 2.7, 37.8], [0.04, 10.59, 37.8], [4.69, 4.84, 37.46], [2.14, 12.74, 37.46], [0.98, 8.96, 37.38], [0.46, 1.07, 37.38], [3.16, 3.7, 37.2], [3.68, 11.6, 37.2], [4.87, 7.82, 37.12], [1.91, 15.71, 37.13], [2.75, 9.96, 36.79], [4.1, 2.07, 36.78], [4.62, 15.43, 36.39], [2.16, 7.54, 36.39], [0.71, 5.77, 35.81], [0.67, 13.66, 35.82], [2.61, 4.31, 35.62], [4.23, 12.2, 35.62], [3.17, 0.34, 35.44], [3.7, 8.22, 35.44], [1.39, 1.48, 35.23], [0.05, 9.37, 35.23], [2.51, 14.63, 34.65], [4.28, 6.72, 34.66], [1.54, 11.8, 34.63], [5.32, 3.88, 34.58], [2.78, 9.16, 34.02], [4.06, 1.3, 34.0], [1.02, 10.27, 33.87], [0.41, 2.34, 33.84], [1.62, 6.21, 33.35], [5.19, 14.26, 33.62], [3.48, 4.85, 33.51], [3.38, 12.74, 33.51], [4.92, 11.01, 32.88], [1.92, 3.13, 32.8], [1.3, 0.71, 32.54], [0.12, 8.59, 32.54], [4.61, 2.78, 32.06], [2.19, 10.69, 32.14], [1.05, 7.07, 31.87], [0.27, 14.86, 32.01], [3.06, 1.69, 31.84], [3.76, 9.59, 31.87], [4.88, 5.76, 31.78], [1.79, 13.57, 31.91], [2.82, 7.96, 31.35], [4.0, 0.06, 31.42], [4.53, 13.44, 31.01], [2.1, 5.76, 30.41], [0.76, 3.89, 30.79], [0.6, 11.67, 30.84], [2.37, 2.23, 30.24], [4.33, 10.25, 30.35], [2.83, 14.06, 30.23], [3.98, 6.26, 30.05], [1.35, 15.28, 30.15], [0.01, 7.53, 30.08], [2.13, 12.58, 29.41], [4.77, 4.83, 29.33]], "relaxed_positions_A": [[4.16, 8.81, 7.02], [4.36, 2.79, 7.23], [2.6, 10.46, 7.24], [-0.06, 10.71, 7.6], [1.25, 2.45, 7.46], [4.0, 0.8, 7.84], [0.51, 7.66, 7.68], [3.93, 12.67, 8.23], [2.92, 4.25, 8.43], [1.4, 10.67, 8.33], [3.04, 7.55, 8.55], [0.16, 4.46, 8.5], [1.49, 3.54, 8.63], [5.3, 14.54, 8.91], [1.48, 7.85, 8.97], [4.06, 15.57, 9.09], [1.75, 12.05, 9.07], [2.79, 14.56, 9.22], [1.4, 9.43, 9.4], [4.2, 5.78, 9.87], [1.45, 2.93, 10.17], [1.0, 6.94, 10.21], [4.53, 12.32, 10.32], [4.27, 0.71, 10.44], [1.28, 13.65, 10.81], [3.96, 10.02, 11.39], [2.75, 4.85, 11.56], [3.74, 7.36, 11.65], [1.52, 3.78, 11.56], [4.14, 11.61, 11.71], [0.16, 4.64, 11.84], [4.21, 0.27, 11.99], [-0.08, 15.01, 12.34], [2.79, 12.22, 12.37], [3.97, 8.76, 12.38], [2.75, 15.26, 12.41], [1.4, 6.82, 12.54], [-0.04, 11.92, 12.7], [1.87, 2.88, 12.85], [4.5, 1.54, 12.94], [5.34, 8.67, 13.28], [2.75, 8.84, 13.49], [4.08, 3.81, 13.68], [1.36, 0.88, 13.84], [4.07, 13.66, 14.11], [1.35, 10.73, 14.27], [2.68, 5.7, 14.46], [0.09, 5.87, 14.67], [0.93, 13.0, 15.0], [3.55, 11.66, 15.1], [0.04, 2.62, 15.25], [4.02, 7.72, 15.41], [2.58, 15.06, 15.53], [1.45, 5.78, 15.56], [2.63, 2.32, 15.58], [-0.01, 15.32, 15.61], [1.21, 14.27, 15.96], [5.3, 9.88, 16.07], [1.28, 2.92, 16.26], [3.94, 10.74, 16.36], [1.74, 7.15, 16.36], [2.71, 9.69, 16.47], [1.45, 4.51, 16.57], [4.11, 0.99, 17.05], [1.22, 13.83, 17.52], [0.89, 2.11, 17.59], [4.54, 7.59, 17.64], [4.11, 11.64, 17.71], [1.32, 8.71, 18.18], [3.98, 5.18, 18.66], [2.71, 0.0, 18.76], [3.69, 2.54, 18.86], [1.39, 14.73, 18.87], [4.15, 6.77, 18.97], [0.03, 15.59, 19.16], [4.12, 11.21, 19.27], [5.34, 10.16, 19.62], [2.79, 7.38, 19.65], [3.97, 3.91, 19.66], [2.75, 10.42, 19.7], [1.4, 1.97, 19.82], [5.38, 7.08, 19.98], [1.78, 13.81, 20.13], [4.4, 12.47, 20.22], [5.34, 3.82, 20.56], [2.75, 3.99, 20.77], [3.98, 14.75, 20.96], [1.26, 11.81, 21.12], [4.07, 8.82, 21.39], [1.35, 5.88, 21.55], [2.68, 0.85, 21.74], [0.09, 1.02, 21.95], [0.93, 8.15, 22.28], [3.55, 6.81, 22.38], [-0.05, 13.55, 22.53], [4.02, 2.88, 22.69], [2.58, 10.21, 22.81], [1.45, 0.95, 22.83], [2.56, 13.28, 22.84], [-0.0, 10.47, 22.87], [1.22, 9.41, 23.23], [5.27, 5.11, 23.46], [1.2, 13.88, 23.51], [3.88, 5.95, 23.71], [1.73, 2.34, 23.57], [2.7, 4.83, 23.72], [1.36, 15.47, 23.84], [4.08, 11.85, 24.37], [1.15, 8.92, 24.77], [0.83, 13.1, 24.86], [4.55, 2.5, 24.94], [3.85, 6.83, 25.12], [1.19, 3.87, 25.35], [3.68, 0.33, 26.34], [2.59, 10.83, 25.91], [3.68, 13.45, 26.34], [1.31, 9.84, 26.1], [4.09, 1.95, 26.37], [0.08, 10.89, 26.27], [3.8, 6.09, 26.6], [5.2, 5.32, 26.68], [2.68, 2.57, 26.85], [4.2, 14.78, 27.05], [2.4, 5.36, 26.72], [1.46, 12.66, 26.98], [5.3, 2.12, 27.43], [1.43, 8.89, 27.38], [3.76, 6.97, 28.07], [0.36, 14.85, 27.32], [3.45, 14.86, 28.56], [1.07, 6.86, 28.01], [1.66, 0.94, 28.14], [1.85, 1.99, 50.58], [5.0, 9.9, 50.58], [2.55, 15.17, 49.7], [4.22, 7.28, 49.71], [1.31, 0.68, 49.52], [0.13, 8.58, 49.52], [1.63, 12.37, 49.62], [5.18, 4.49, 49.61], [3.37, 10.93, 49.29], [3.46, 3.03, 49.28], [4.86, 1.21, 49.05], [2.01, 9.09, 49.07], [1.31, 6.75, 48.5], [0.04, 14.64, 48.51], [4.61, 9.11, 47.97], [2.25, 1.22, 47.97], [1.06, 13.0, 48.08], [0.32, 5.1, 48.07], [3.02, 7.66, 47.98], [3.75, 15.55, 47.98], [4.87, 11.95, 47.83], [1.93, 4.05, 47.82], [2.77, 13.98, 47.35], [4.01, 6.09, 47.35], [4.62, 3.66, 47.08], [2.19, 11.55, 47.09], [0.72, 9.84, 46.36], [0.7, 1.96, 46.37], [2.56, 8.35, 46.38], [4.3, 0.46, 46.37], [3.1, 4.42, 46.09], [3.7, 12.3, 46.09], [1.33, 5.5, 45.87], [0.04, 13.39, 45.87], [2.59, 2.89, 45.31], [4.24, 10.79, 45.31], [1.58, 0.07, 45.22], [5.29, 7.96, 45.22], [2.73, 13.19, 44.68], [4.08, 5.29, 44.68], [0.95, 14.33, 44.47], [0.42, 6.44, 44.47], [1.52, 10.35, 44.29], [5.32, 2.46, 44.29], [3.41, 8.9, 44.09], [3.45, 1.01, 44.09], [4.83, 15.02, 43.52], [1.96, 7.12, 43.52], [1.37, 4.71, 43.12], [0.02, 12.6, 43.13], [4.68, 6.85, 42.78], [2.12, 14.75, 42.78], [0.96, 10.97, 42.71], [0.44, 3.07, 42.7], [3.14, 5.7, 42.52], [3.66, 13.6, 42.53], [4.85, 9.82, 42.45], [1.98, 1.93, 42.45], [2.74, 11.96, 42.11], [4.09, 4.07, 42.1], [4.7, 1.66, 41.71], [2.14, 9.55, 41.71], [0.7, 7.77, 41.14], [0.66, 15.67, 41.14], [2.59, 6.32, 40.94], [4.21, 14.21, 40.94], [3.16, 2.34, 40.76], [3.68, 10.23, 40.76], [1.38, 3.49, 40.55], [0.03, 11.37, 40.55], [2.61, 0.84, 39.98], [4.25, 8.73, 39.98], [1.51, 13.82, 39.94], [5.29, 5.92, 39.93], [2.74, 11.17, 39.36], [4.09, 3.28, 39.36], [0.96, 12.32, 39.15], [0.43, 4.43, 39.15], [1.53, 8.33, 38.97], [5.33, 0.44, 38.97], [3.42, 6.88, 38.77], [3.37, 14.77, 38.77], [4.84, 13.0, 38.2], [1.98, 5.1, 38.2], [1.38, 2.69, 37.81], [0.03, 10.58, 37.81], [4.69, 4.83, 37.46], [2.13, 12.73, 37.46], [0.97, 8.95, 37.39], [0.45, 1.05, 37.38], [3.15, 3.68, 37.21], [3.68, 11.58, 37.21], [4.86, 7.8, 37.13], [1.9, 15.69, 37.13], [2.75, 9.94, 36.79], [4.1, 2.06, 36.79], [4.62, 15.42, 36.39], [2.15, 7.53, 36.39], [0.71, 5.75, 35.82], [0.67, 13.65, 35.82], [2.6, 4.3, 35.63], [4.22, 12.19, 35.62], [3.17, 0.32, 35.44], [3.69, 8.21, 35.45], [1.39, 1.47, 35.23], [0.04, 9.36, 35.23], [2.52, 14.61, 34.68], [4.27, 6.7, 34.69], [1.54, 11.78, 34.64], [5.3, 3.87, 34.61], [2.77, 9.13, 34.05], [4.05, 1.28, 34.03], [1.01, 10.26, 33.85], [0.41, 2.35, 33.83], [1.6, 6.22, 33.42], [5.19, 14.26, 33.65], [3.47, 4.85, 33.48], [3.38, 12.73, 33.48], [4.92, 11.01, 32.89], [1.9, 3.14, 32.82], [1.31, 0.71, 32.58], [0.1, 8.58, 32.56], [4.59, 2.78, 32.1], [2.19, 10.67, 32.16], [1.02, 7.02, 31.89], [0.28, 14.84, 32.02], [3.04, 1.66, 31.85], [3.76, 9.55, 31.86], [4.88, 5.75, 31.81], [1.78, 13.56, 31.94], [2.8, 7.95, 31.36], [4.01, 0.06, 31.43], [4.52, 13.43, 31.06], [2.07, 5.73, 30.49], [0.72, 3.86, 30.77], [0.6, 11.66, 30.83], [2.35, 2.22, 30.28], [4.34, 10.22, 30.35], [2.83, 14.07, 30.22], [3.94, 6.27, 30.02], [1.35, 15.29, 30.2], [-0.0, 7.5, 30.12], [2.13, 12.59, 29.43], [4.69, 4.8, 29.38]], "largest_force_eV_per_A": 0.048}, "notes_on_the_results": {"warnings": ["Alone, the slab of La₂Si₂O₇ has states deep in its gap, as a face that isn't fully reconstructed does. Its bare levels, the dipole and the work may therefore be far from a real surface's, and so may the line-up where the crystals hardly bond.", "CaNb₂O₆'s bare levels, and so the dipole, are those of its partly filled plane, and may be far from a real surface's. So may the line-up, where the crystals hardly bond."]}, "run_times": ["structure search with the learned potential PET-MAD and D3 (276 atoms): 807 s on 16 vCPUs (AMD EPYC).", "r²SCAN+rVV10 potentials and edges of a bulk crystal in our DFT code, 2 runs (36 to 44 atoms): 11 to 12 s each on 16 vCPUs (AMD EPYC).", "HSE06 band edges of a bulk crystal in our DFT code, 2 runs (36 to 44 atoms): 19 to 21 s each on 60 vCPUs (AMD EPYC).", "r²SCAN+rVV10 relaxation of a slab in our DFT code, 3 runs (132 to 276 atoms): 117 to 1,491 s each on 16 vCPUs (AMD EPYC).", "r²SCAN+rVV10 single point of a slab in our DFT code, 3 runs (132 to 276 atoms): 68 to 357 s each on 16 vCPUs (AMD EPYC, Intel Xeon)."]}